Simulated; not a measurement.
{"series": "Ordered monolayers: R = biphenyl-4-yl; bare Rh(111); 4.02 molecules per nm²", "what_changes": "the head", "about": "These values are gathered from the members' own records, and the series may have further members that aren't given here. A pair of members is compared in the methods that have both. The methods disagree on it if two put it in opposite orders, each by more than any stated margin, and it's otherwise too close to tell if one is within that margin. Signs are counted likewise. A percentage is null where the mean size is within the margin. Agreement between methods doesn't show that they're right.", "quantities": [{"quantity": "the energy of the equation, per molecule, in eV", "methods_and_checks": ["Plane-wave PAW DFT in VASP 6.6.1, at 0 K with no vibrations. rev-vdW-DF2 relaxed the structures, and r²SCAN+rVV10, optB88-vdW and BEEF-vdW are single points on those. These calculations missed our marks against measured monolayers, as their changes of work function are off by 69 to 87%, mostly too negative, and their energies are unchecked. A second, harder search of 55 random layers found a packing over 0.1 eV lower for 3 of them, by up to 0.3 eV (16%). It moved their changes of work function, which depend strongly on the packing, by about 0.14 eV (12%) on average, and by up to 1.6 eV."], "members": [{"member": "R–COOH → RCOO* + ½ H₂", "rev-vdW-DF2": -1.5, "r²SCAN+rVV10": -1.73, "optB88-vdW": -1.82, "BEEF-vdW": -1.1}, {"member": "R–PO(OH)₂ → RPO₃H* + ½ H₂", "rev-vdW-DF2": -2.27, "r²SCAN+rVV10": -2.58, "optB88-vdW": -2.67, "BEEF-vdW": -1.6}, {"member": "R–SH → RS* + ½ H₂", "rev-vdW-DF2": -2.55, "r²SCAN+rVV10": -2.81, "optB88-vdW": -2.75, "BEEF-vdW": -1.89}], "agreement": {"margin": 0.1, "all methods": {"on_each_member's_sign": {"agree": 3, "disagree": 0}, "on_each_pair's_order": {"agree": 2, "disagree": 0, "too_close_to_tell": 1}}, "r²SCAN+rVV10 against rev-vdW-DF2": {"on_each_member's_sign": {"agree": 3, "disagree": 0}, "on_each_pair's_order": {"agree": 3, "disagree": 0}, "mean_difference": -0.267, "mean_absolute_difference_as_percent_of_the_mean_size": 12.7, "mean_absolute_difference_in_changes_between_members_as_percent_of_their_mean_size": 7.6}, "optB88-vdW against rev-vdW-DF2": {"on_each_member's_sign": {"agree": 3, "disagree": 0}, "on_each_pair's_order": {"agree": 2, "disagree": 0, "too_close_to_tell": 1}, "mean_difference": -0.307, "mean_absolute_difference_as_percent_of_the_mean_size": 14.6, "mean_absolute_difference_in_changes_between_members_as_percent_of_their_mean_size": 19.0}, "BEEF-vdW against rev-vdW-DF2": {"on_each_member's_sign": {"agree": 3, "disagree": 0}, "on_each_pair's_order": {"agree": 3, "disagree": 0}, "mean_difference": 0.577, "mean_absolute_difference_as_percent_of_the_mean_size": 27.4, "mean_absolute_difference_in_changes_between_members_as_percent_of_their_mean_size": 25.7}}}, {"quantity": "the change of work function, in eV", "methods_and_checks": ["Plane-wave PAW DFT in VASP 6.6.1, at 0 K with no vibrations. rev-vdW-DF2 relaxed the structures, and r²SCAN+rVV10, optB88-vdW and BEEF-vdW are single points on those. These calculations missed our marks against measured monolayers, as their changes of work function are off by 69 to 87%, mostly too negative, and their energies are unchecked. A second, harder search of 55 random layers found a packing over 0.1 eV lower for 3 of them, by up to 0.3 eV (16%). It moved their changes of work function, which depend strongly on the packing, by about 0.14 eV (12%) on average, and by up to 1.6 eV."], "members": [{"member": "R–COOH → RCOO* + ½ H₂", "rev-vdW-DF2": -1.75, "r²SCAN+rVV10": -1.71, "optB88-vdW": -1.71, "BEEF-vdW": -1.57}, {"member": "R–PO(OH)₂ → RPO₃H* + ½ H₂", "rev-vdW-DF2": -1.69, "r²SCAN+rVV10": -1.63, "optB88-vdW": -1.65, "BEEF-vdW": -1.49}, {"member": "R–SH → RS* + ½ H₂", "rev-vdW-DF2": -1.81, "r²SCAN+rVV10": -1.76, "optB88-vdW": -1.76, "BEEF-vdW": -1.61}], "agreement": {"margin": 0.3, "all methods": {"on_each_member's_sign": {"agree": 3, "disagree": 0}, "on_each_pair's_order": {"agree": 0, "disagree": 0, "too_close_to_tell": 3}}, "r²SCAN+rVV10 against rev-vdW-DF2": {"on_each_member's_sign": {"agree": 3, "disagree": 0}, "on_each_pair's_order": {"agree": 0, "disagree": 0, "too_close_to_tell": 3}, "mean_difference": 0.05, "mean_absolute_difference_as_percent_of_the_mean_size": 2.9, "mean_absolute_difference_in_changes_between_members_as_percent_of_their_mean_size": null}, "optB88-vdW against rev-vdW-DF2": {"on_each_member's_sign": {"agree": 3, "disagree": 0}, "on_each_pair's_order": {"agree": 0, "disagree": 0, "too_close_to_tell": 3}, "mean_difference": 0.0433, "mean_absolute_difference_as_percent_of_the_mean_size": 2.5, "mean_absolute_difference_in_changes_between_members_as_percent_of_their_mean_size": null}, "BEEF-vdW against rev-vdW-DF2": {"on_each_member's_sign": {"agree": 3, "disagree": 0}, "on_each_pair's_order": {"agree": 0, "disagree": 0, "too_close_to_tell": 3}, "mean_difference": 0.193, "mean_absolute_difference_as_percent_of_the_mean_size": 11.0, "mean_absolute_difference_in_changes_between_members_as_percent_of_their_mean_size": null}}}]}